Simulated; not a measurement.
{"formula": "Ba2CrN3", "space_group": "P-1", "property": "infrared spectrum", "method": {"name": "r²SCAN, from the harmonic vibrations at Γ and the Born charges", "program": "dft", "known_error": "In our tests of r²SCAN on 200 measured infrared and Raman lines of 41 crystals, half of the frequencies were within 1.6% and nine in ten within 7%, soft ones worst, but no intensity was compared with a measurement."}, "notes": ["By symmetry, the optical modes are 18Ag, seen in Raman spectra alone; and 15Au, seen in infrared spectra alone.", "Only a few kinds of bond are examined in naming a mode's motion, so it may also stretch others.", "The lines are at their harmonic, transverse frequencies. Stability away from Γ wasn't calculated. Intensities are areas, averaged over directions and for a mole of the formula as it's written. A relative one has the largest as 100, and is null where symmetry forbids the line. Only the main shares of the kinetic energy are given."], "caution": "The crystal's structure or ground state is in some doubt; see the notes after the results.", "values": {"infrared_active_lines": 15, "strongest_line_cm-1": 750, "its_intensity_km_per_mol": 1888, "total_intensity_km_per_mol": 5619, "highest_polar_longitudinal_frequency_cm-1": 865, "lines": [{"frequency_cm-1": 75, "symmetry": "Ag", "relative_intensity": null, "raman_active": true, "kinetic_energy": "Ba 95%"}, {"frequency_cm-1": 85, "symmetry": "Ag", "relative_intensity": null, "raman_active": true, "kinetic_energy": "Ba 100%"}, {"frequency_cm-1": 86, "symmetry": "Au", "relative_intensity": 1, "raman_active": false, "kinetic_energy": "Ba 92%"}, {"frequency_cm-1": 91, "symmetry": "Au", "relative_intensity": 3, "raman_active": false, "kinetic_energy": "Ba 89%"}, {"frequency_cm-1": 94, "symmetry": "Ag", "relative_intensity": null, "raman_active": true, "kinetic_energy": "Ba 97%"}, {"frequency_cm-1": 105, "symmetry": "Ag", "relative_intensity": null, "raman_active": true, "kinetic_energy": "Ba 99%"}, {"frequency_cm-1": 120, "symmetry": "Au", "relative_intensity": 0, "raman_active": false, "kinetic_energy": "Ba 95%"}, {"frequency_cm-1": 122, "symmetry": "Ag", "relative_intensity": null, "raman_active": true, "kinetic_energy": "Ba 99%"}, {"frequency_cm-1": 130, "symmetry": "Ag", "relative_intensity": null, "raman_active": true, "kinetic_energy": "Ba 99%"}, {"frequency_cm-1": 143, "symmetry": "Au", "relative_intensity": 24, "raman_active": false, "kinetic_energy": "N 36%, Ba 32%, Cr 32%", "motion": "shifts Cr₂N₆ groups"}, {"frequency_cm-1": 146, "symmetry": "Au", "relative_intensity": 26, "raman_active": false, "kinetic_energy": "N 38%, Cr 34%, Ba 28%", "motion": "shifts Cr₂N₆ groups"}, {"frequency_cm-1": 157, "symmetry": "Ag", "relative_intensity": null, "raman_active": true, "kinetic_energy": "N 92%", "motion": "turns Cr₂N₆ groups"}, {"frequency_cm-1": 163, "symmetry": "Au", "relative_intensity": 23, "raman_active": false, "kinetic_energy": "Ba 36%, Cr 33%, N 31%", "motion": "shifts Cr₂N₆ groups"}, {"frequency_cm-1": 183, "symmetry": "Ag", "relative_intensity": null, "raman_active": true, "kinetic_energy": "N 59%, Cr 39%", "motion": "turns Cr₂N₆ groups"}, {"frequency_cm-1": 207, "symmetry": "Ag", "relative_intensity": null, "raman_active": true, "kinetic_energy": "N 59%, Cr 40%", "motion": "turns Cr₂N₆ groups"}, {"frequency_cm-1": 256, "symmetry": "Au", "relative_intensity": 4, "raman_active": false, "kinetic_energy": "N 95%", "motion": "bends Cr₂N₆ groups"}, {"frequency_cm-1": 270, "symmetry": "Au", "relative_intensity": 0, "raman_active": false, "kinetic_energy": "N 99%", "motion": "bends Cr₂N₆ groups"}, {"frequency_cm-1": 299, "symmetry": "Ag", "relative_intensity": null, "raman_active": true, "kinetic_energy": "N 58%, Cr 41%", "motion": "bends Cr₂N₆ groups"}, {"frequency_cm-1": 315, "symmetry": "Au", "relative_intensity": 1, "raman_active": false, "kinetic_energy": "N 81%, Cr 19%", "motion": "bends Cr₂N₆ groups"}, {"frequency_cm-1": 340, "symmetry": "Ag", "relative_intensity": null, "raman_active": true, "kinetic_energy": "N 77%, Cr 23%", "motion": "bends Cr₂N₆ groups"}, {"frequency_cm-1": 387, "symmetry": "Ag", "relative_intensity": null, "raman_active": true, "kinetic_energy": "N 83%, Cr 16%", "motion": "bends Cr₂N₆ groups"}, {"frequency_cm-1": 401, "symmetry": "Au", "relative_intensity": 2, "raman_active": false, "kinetic_energy": "N 88%", "motion": "bends Cr₂N₆ groups"}, {"frequency_cm-1": 415, "symmetry": "Ag", "relative_intensity": null, "raman_active": true, "kinetic_energy": "N 80%, Cr 20%", "motion": "bends Cr₂N₆ groups"}, {"frequency_cm-1": 439, "symmetry": "Au", "relative_intensity": 12, "raman_active": false, "kinetic_energy": "N 71%, Cr 29%", "motion": "bends Cr₂N₆ groups"}, {"frequency_cm-1": 462, "symmetry": "Au", "relative_intensity": 3, "raman_active": false, "kinetic_energy": "N 89%", "motion": "stretches Cr–N"}, {"frequency_cm-1": 474, "symmetry": "Ag", "relative_intensity": null, "raman_active": true, "kinetic_energy": "N 71%, Cr 29%", "motion": "bends Cr₂N₆ groups"}, {"frequency_cm-1": 552, "symmetry": "Ag", "relative_intensity": null, "raman_active": true, "kinetic_energy": "N 75%, Cr 25%", "motion": "stretches Cr–N antisymmetrically"}, {"frequency_cm-1": 711, "symmetry": "Ag", "relative_intensity": null, "raman_active": true, "kinetic_energy": "N 84%, Cr 16%", "motion": "stretches Cr–N symmetrically"}, {"frequency_cm-1": 738, "symmetry": "Au", "relative_intensity": 24, "raman_active": false, "kinetic_energy": "N 70%, Cr 30%", "motion": "stretches Cr–N"}, {"frequency_cm-1": 750, "symmetry": "Au", "relative_intensity": 100, "raman_active": false, "kinetic_energy": "N 75%, Cr 25%", "motion": "stretches Cr–N"}, {"frequency_cm-1": 754, "symmetry": "Ag", "relative_intensity": null, "raman_active": true, "kinetic_energy": "N 68%, Cr 32%", "motion": "stretches Cr–N antisymmetrically"}, {"frequency_cm-1": 797, "symmetry": "Au", "relative_intensity": 74, "raman_active": false, "kinetic_energy": "N 84%, Cr 16%", "motion": "stretches Cr–N"}, {"frequency_cm-1": 855, "symmetry": "Ag", "relative_intensity": null, "raman_active": true, "kinetic_energy": "N 87%", "motion": "stretches Cr–N symmetrically"}]}, "structure": {"cell": {"a": 5.988, "b": 6.256, "c": 7.027, "alpha": 72.79, "beta": 67.5, "gamma": 63.74}, "sites": [["Ba", "2i", 0.0834, 0.1829, 0.1681], ["Ba", "2i", 0.34, 0.5591, 0.3065], ["Cr", "2i", 0.3671, 0.056, 0.6759], ["N", "2i", 0.1422, 0.3383, 0.732], ["N", "2i", 0.3169, 0.9221, 0.4968], ["N", "2i", 0.4046, 0.8493, 0.8932]], "relaxed_in": "r²SCAN", "starting_structure": "a guess, made by putting other elements into another crystal's structure, and relaxing or resizing it with learned potentials"}, "ground_state": {"method": "r²SCAN", "program": "dft", "energy_above_hull_meV_per_atom": 0, "magnetic_order": "none"}, "notes_on_the_results": {"notes": ["The Born charges, as means over directions and each element's atoms, are 2.92 for Ba, 1.56 for Cr and −2.47 for N. A line's dipole needn't follow from the mean Born charges, since their principal values run from 2.11 to 3.61 for Ba, from −0.29 to 3.24 for Cr and from −5.04 to −1.35 for N.", "The remaining notes are on the crystal's structure and ground state.", "Learned potentials relaxed some other structures of this formula and put them higher, and DFT didn't calculate them, so one may still be lower.", "At its size, the gap in r²SCAN is typically 20 to 40% too narrow, by our tests, and can be under half the real one."]}, "run_times": {"this_property": ["r²SCAN DFPT Γ-point phonons, permittivity and Born charges with their ground state (12 atoms, 210 k-points, further k-points of its own for the field's response): 1.8 min on 16 vCPUs (AMD EPYC)."]}}